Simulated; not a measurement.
{"material": "amorphous Al₄₈Si₄₀La₁₂ oxide", "family": "silicate, aluminate and oxynitride glasses", "design": {"Al": 48, "Mg": 0, "Sr": 0, "La": 12, "Y": 0, "Sc": 0, "Ta": 0, "Ti": 0, "nitrogen": 0}, "nominal_atomic_percent": {"Al": 17.78, "Si": 14.81, "La": 4.44, "O": 62.96}, "method": "One small cell of this glass, which a learned potential quenched from the melt. r²SCAN in the DFT code relaxed the atoms without spin, in a cell whose volume the potential had set, and HSE06 was run on the result. A gap lies between a cell's highest filled and lowest empty levels at Γ, so tail and defect states count. The formation energy is from the elements' crystals and O₂ and N₂ molecules, with no correction. The quench is many orders of magnitude faster than any real melt's, and the glass has no hydrogen or pores, so a deposited film may be denser or lighter. This composition may crystallise or unmix when it is really melted.", "check_against_measurements": "None of these values has been checked against measurements.", "atoms_in_the_cell": {"Al": 14, "La": 4, "O": 51, "Si": 12}, "shows_crystalline_order": false, "formation_energy_ev_per_atom": -3.131, "r2scan_gap_ev": 4.53, "hse06_gap_ev": 5.629, "relaxation": {"converged": true, "steps": 7, "energy_change_ev": -0.104, "largest_force_left_ev_per_angstrom": 0.06}, "structure_from_the_learned_potential": {"cubic_cell_side_angstrom": 10.344, "positions_angstrom": {"Al": [[4.493, 7.869, 3.609], [6.074, 6.384, 7.172], [7.277, 6.372, 2.642], [9.217, 4.557, 1.191], [2.528, 9.717, 7.839], [0.77, 6.91, 10.262], [1.441, 3.724, 0.424], [8.453, 8.644, 9.885], [5.032, 0.066, 5.792], [9.69, 8.334, 2.521], [1.328, 2.941, 4.824], [10.111, 8.909, 7.737], [4.137, 2.828, 0.951], [3.679, 6.016, 0.683]], "La": [[6.487, 10.014, 2.522], [5.646, 3.065, 7.485], [9.727, 1.158, 1.775], [1.465, 10.055, 5.048]], "O": [[6.04, 7.711, 2.596], [3.112, 4.356, 0.942], [5.136, 9.411, 4.362], [10.014, 7.898, 9.264], [4.119, 3.997, 4.284], [1.221, 3.462, 9.077], [0.641, 0.27, 0.123], [5.776, 4.952, 6.119], [2.706, 9.775, 1.49], [0.257, 5.336, 0.355], [4.738, 2.124, 2.48], [7.139, 7.397, 6.192], [0.19, 3.239, 1.573], [7.803, 5.948, 0.879], [8.626, 8.91, 1.27], [9.634, 8.336, 6.139], [5.298, 5.886, 0.258], [6.357, 5.189, 3.522], [6.807, 5.431, 8.527], [8.492, 3.379, 4.867], [8.043, 0.953, 3.732], [7.398, 0.887, 0.759], [6.995, 7.787, 9.585], [4.494, 6.854, 7.817], [6.238, 0.248, 7.085], [8.554, 1.182, 6.391], [0.867, 7.679, 1.606], [3.102, 10.276, 9.339], [2.604, 1.922, 4.118], [8.869, 5.174, 2.865], [0.884, 10.176, 7.375], [1.606, 3.025, 6.493], [8.563, 9.766, 8.419], [4.38, 6.563, 4.698], [3.476, 10.158, 6.471], [5.557, 2.699, 10.224], [2.529, 6.678, 9.766], [0.598, 4.365, 4.22], [2.668, 8.484, 3.746], [2.219, 5.385, 7.509], [2.618, 1.965, 0.637], [8.152, 3.331, 0.484], [8.52, 7.645, 3.742], [7.478, 1.856, 8.685], [5.093, 1.745, 5.164], [3.448, 7.253, 1.899], [0.059, 1.683, 4.557], [0.245, 9.65, 3.134], [3.66, 3.305, 8.147], [2.088, 8.005, 7.66], [9.109, 5.821, 5.445]], "Si": [[2.93, 6.701, 8.085], [9.379, 4.67, 4.343], [5.182, 5.194, 4.596], [6.72, 6.23, 9.97], [2.229, 0.415, 0.242], [4.164, 2.403, 3.982], [8.559, 7.342, 5.435], [2.278, 8.385, 2.181], [7.706, 0.586, 7.635], [8.801, 1.779, 4.897], [7.126, 2.239, 10.292], [2.137, 3.751, 7.806]]}}, "structure_relaxed_by_dft": {"cubic_cell_side_angstrom": 10.344, "positions_angstrom": {"Al": [[4.511, 7.859, 3.653], [6.087, 6.396, 7.139], [7.246, 6.325, 2.607], [9.21, 4.553, 1.185], [2.534, 9.72, 7.832], [0.777, 6.923, 10.26], [1.439, 3.75, 0.441], [8.458, 8.683, 9.89], [5.039, 0.048, 5.793], [9.712, 8.352, 2.528], [1.312, 2.957, 4.851], [10.134, 8.893, 7.718], [4.143, 2.823, 0.969], [3.689, 6.006, 0.661]], "La": [[6.498, 9.983, 2.526], [5.618, 3.064, 7.447], [9.702, 1.178, 1.752], [1.447, 10.092, 5.037]], "O": [[6.046, 7.695, 2.615], [3.124, 4.351, 0.945], [5.162, 9.407, 4.357], [10.02, 7.918, 9.265], [4.091, 3.992, 4.367], [1.24, 3.475, 9.098], [0.663, 0.262, 0.158], [5.843, 4.947, 6.096], [2.76, 9.731, 1.47], [0.248, 5.356, 0.355], [4.731, 2.15, 2.515], [7.124, 7.454, 6.168], [0.196, 3.265, 1.585], [7.801, 5.937, 0.85], [8.65, 8.913, 1.274], [9.653, 8.319, 6.121], [5.308, 5.908, 0.237], [6.283, 5.152, 3.459], [6.84, 5.496, 8.51], [8.45, 3.363, 4.825], [8.02, 0.926, 3.756], [7.379, 0.818, 0.699], [6.987, 7.838, 9.618], [4.499, 6.841, 7.796], [6.237, 0.254, 7.094], [8.548, 1.2, 6.395], [0.883, 7.702, 1.605], [3.112, 10.266, 9.33], [2.585, 1.935, 4.118], [8.841, 5.178, 2.866], [0.89, 10.178, 7.371], [1.627, 2.976, 6.52], [8.572, 9.775, 8.402], [4.404, 6.565, 4.754], [3.471, 10.145, 6.451], [5.562, 2.693, 10.241], [2.528, 6.665, 9.747], [0.562, 4.382, 4.276], [2.698, 8.498, 3.75], [2.212, 5.375, 7.479], [2.645, 1.936, 0.652], [8.162, 3.266, 0.53], [8.532, 7.664, 3.732], [7.473, 1.875, 8.678], [5.068, 1.731, 5.176], [3.464, 7.203, 1.913], [0.038, 1.699, 4.557], [0.225, 9.68, 3.149], [3.671, 3.33, 8.16], [2.083, 8.005, 7.64], [9.023, 5.81, 5.448]], "Si": [[2.927, 6.695, 8.05], [9.341, 4.667, 4.352], [5.177, 5.183, 4.608], [6.724, 6.272, 9.948], [2.253, 0.397, 0.251], [4.144, 2.412, 4.01], [8.548, 7.355, 5.414], [2.326, 8.354, 2.184], [7.709, 0.604, 7.639], [8.785, 1.775, 4.893], [7.116, 2.213, 10.289], [2.141, 3.753, 7.814]]}}, "run_times": ["a learned potential's quench at 7 K/ps in LAMMPS, 4 melts to a run, 4 runs (397 to 402 atoms): 2,901 to 3,005 s each on 4 vCPUs (Intel Xeon).", "a learned potential's quench of 6 small cells in LAMMPS (81 atoms): 222 s on 4 vCPUs (AMD EPYC).", "r²SCAN relaxation, 6 runs (81 atoms): 28 to 58 s each on 16 vCPUs (Intel Xeon).", "r²SCAN single point, 6 runs (81 atoms): 9 to 14 s each on 16 vCPUs (Intel Xeon).", "HSE06 single point, 6 runs (81 atoms): 19 to 37 s each on 16 vCPUs (Intel Xeon)."]}